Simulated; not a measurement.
{"formula": "K8TiP4", "space_group": "Fd-3m", "property": "effective masses", "method": {"name": "r²SCAN+rVV10 without spin–orbit coupling or phonons, as the bare bands' conductivity masses, averaged over each edge's carriers at 300 K", "program": "The DFT code and BoltzTraP2 26.3.1", "known_error": "In our tests against HSE06 with spin–orbit coupling, r²SCAN's mean masses were 8% off for the electrons of 12 semiconductors and 13% off for the holes of nine, which were mostly too light."}, "notes": ["The distance to the next band is the least at one k-point, among the states within 0.1 eV of the edge.", "A density-of-states mass gives the effective density of states at 300 K, and can lie under the conductivity mass where a band isn't parabolic."], "caution": "The crystal's structure or ground state is in some doubt; see the notes after the results.", "structure": {"origin_choice": 2, "cell": {"a": 14.887}, "sites": [["K", "16c", 0, 0, 0], ["K", "48f", 0.4023, 0.125, 0.125], ["Ti", "8a", 0.125, 0.125, 0.125], ["P", "32e", 0.2208, 0.2208, 0.2208]], "relaxed_in": "r²SCAN+rVV10", "starting_structure": "a guess, made by putting other elements into another crystal's structure, and relaxing or resizing it with learned potentials"}, "values": {"electron_mass_mₑ": 2.3, "electron_density_of_states_mass_mₑ": 1.5, "effective_density_of_conduction_states_at_300_K_per_cm3": 4.8e+19, "conduction_bottom_at": "Γ", "distance_to_the_next_conduction_band_eV": 0.46, "hole_mass_mₑ": 2.1, "hole_density_of_states_mass_mₑ": 5.8, "effective_density_of_valence_states_at_300_K_per_cm3": 3.5e+20, "valence_top_at": "Γ", "distance_to_the_next_valence_band_eV": 0.0}, "ground_state": {"method": "r²SCAN+rVV10", "program": "dft", "energy_above_hull_meV_per_atom": 0, "magnetic_order": "none"}, "notes_on_the_results": {"notes": ["Three bands meet at the valence top, to within 5 meV.", "The remaining notes are on the crystal's structure and ground state.", "At its size, the gap in r²SCAN+rVV10 is typically 20 to 40% too narrow, by our tests, and can be under half the real one."]}, "run_times": {"this_property": ["r²SCAN+rVV10 single point with band energies, 6 runs (26 atoms, 3×3×3 k-mesh): from 5 s (bands at 8 k-points) to 2.4 min (bands at 320 k-points) on 16 vCPUs, summing to 5.5 min.", "BoltzTraP2, band interpolation and Boltzmann transport (26 atoms, 8 bands, 116 irreducible k-points): 4 s on 4 vCPUs (Intel Xeon).", "Together these used 89 vCPU-minutes."]}}